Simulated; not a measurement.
{"series": "On NiCl₂(10-14) with one added NiCl₂ unit, one Ni atom takes 2 of a neutral base", "what_changes": "the ligand", "about": "These values are gathered from the members' own records, and the series may have further members that aren't given here. A pair of members is compared in the methods that have both. The methods disagree on it if two put it in opposite orders, each by more than any stated margin, and it's otherwise too close to tell if one is within that margin. Signs are counted likewise. A percentage is null where the mean size is within the margin. Agreement between methods doesn't show that they're right.", "quantities": [{"quantity": "the energy to take up the last ligand, in eV", "methods_and_checks": ["A model of a step in thermal atomic layer etching. Materials and reagents are varied systematically, so this pair needn't be a known or workable etch. Each value is the energy of its equation's right side less the left, so a large positive one is a very unfavourable step. What isn't in square brackets is a gas. Each gas is the one written molecule, though some would condense or form dimers, as those of Al and Ga do strongly. Plane-wave PAW DFT, with no zero-point terms. Learned potentials proposed the structures, r²SCAN+rVV10 converged them, and any other method is a single point on those. RPBE has no dispersion term, so can put a state that dispersion binds, as it does a large adsorbed molecule, far too high. This sort of step hasn't been checked against measurements on surfaces. With two or more ligands on the atom, one search alone can miss a far lower form. "], "members": [{"member": "CO", "note": "[Ni with 1 CO] + CO → [Ni with 2 CO]. It starts from a rebuilt surface, 0.07 eV below the prepared one in r²SCAN+rVV10, in which the Ni atom has moved 2.9 Å and has 4 Cl as neighbours. In r²SCAN+rVV10 another spin of the surface lies within 0.3 eV, which the other methods didn't calculate and may prefer. With 1 CO, the Ni atom has moved 3.8 Å from its place in the rebuilt surface. With 2 CO, a form with a ligand on a neighbouring atom may lie lower. With 2 CO, the Ni atom has moved 3.9 Å from its place in the rebuilt surface. The Ni ion's spin changes, on which methods differ much. RPBE and rev-vdW-DF2 are less sure here.", "r²SCAN+rVV10": -0.82, "HSE06-D3(BJ)": -0.34, "rev-vdW-DF2": -1.23, "RPBE": -0.62}, {"member": "NH₃", "note": "[Ni with 1 NH₃] + NH₃ → [Ni with 2 NH₃]. It starts from a rebuilt surface, 0.07 eV below the prepared one in r²SCAN+rVV10, in which the Ni atom has moved 2.9 Å and has 4 Cl as neighbours. With 1 NH₃, the Ni atom has moved 5.3 Å from its place in the rebuilt surface. With 2 NH₃, a form with a ligand on a neighbouring atom may lie lower. With 2 NH₃, the Ni atom has moved 5.1 Å from its place in the rebuilt surface. rev-vdW-DF2 is less sure here.", "r²SCAN+rVV10": -1.28, "HSE06-D3(BJ)": -1.2, "rev-vdW-DF2": -1.09, "RPBE": -0.58, "ωB97M-V": -1.29}, {"member": "NMe₃", "note": "[Ni with 1 NMe₃] + NMe₃ → [Ni with 2 NMe₃]. It starts from a rebuilt surface, 0.07 eV below the prepared one in r²SCAN+rVV10, in which the Ni atom has moved 2.9 Å and has 4 Cl as neighbours. With 1 NMe₃, the Ni atom has moved 5.9 Å from its place in the rebuilt surface. With 2 NMe₃, a form with a ligand on a neighbouring atom may lie lower. With 2 NMe₃, the Ni atom has moved 6.3 Å from its place in the rebuilt surface. NMe₃ is trimethylamine. HSE06-D3(BJ) and rev-vdW-DF2 are less sure here.", "r²SCAN+rVV10": -0.8, "HSE06-D3(BJ)": -0.76, "rev-vdW-DF2": -0.71, "RPBE": 0.04, "ωB97M-V": -0.87}, {"member": "PEt₃", "note": "[Ni with 1 PEt₃] + PEt₃ → [Ni with 2 PEt₃]. It starts from a rebuilt surface, 0.07 eV below the prepared one in r²SCAN+rVV10, in which the Ni atom has moved 2.9 Å and has 4 Cl as neighbours. In r²SCAN+rVV10 another spin of the surface lies within 0.3 eV, which the other methods didn't calculate and may prefer. With 2 PEt₃, the Ni atom has moved 3.5 Å from its place in the rebuilt surface. The Ni ion's spin changes, on which methods differ much. PEt₃ is triethylphosphine. HSE06-D3(BJ) and rev-vdW-DF2 are less sure here.", "r²SCAN+rVV10": -1.41, "HSE06-D3(BJ)": -1.22, "rev-vdW-DF2": -1.91, "RPBE": -0.16}, {"member": "PMe₃", "note": "[Ni with 1 PMe₃] + PMe₃ → [Ni with 2 PMe₃]. It starts from a rebuilt surface, 0.07 eV below the prepared one in r²SCAN+rVV10, in which the Ni atom has moved 2.9 Å and has 4 Cl as neighbours. In r²SCAN+rVV10 another spin of the surface lies within 0.3 eV, which the other methods didn't calculate and may prefer. With 2 PMe₃, a form with a ligand on a neighbouring atom may lie lower. With 2 PMe₃, the Ni atom has moved 3.6 Å from its place in the rebuilt surface. The Ni ion's spin changes, on which methods differ much. PMe₃ is trimethylphosphine. HSE06-D3(BJ) and rev-vdW-DF2 are less sure here.", "r²SCAN+rVV10": -1.39, "HSE06-D3(BJ)": -1.16, "rev-vdW-DF2": -1.86, "RPBE": -0.49}, {"member": "THF", "note": "[Ni with 1 THF] + THF → [Ni with 2 THF]. It starts from a rebuilt surface, 0.07 eV below the prepared one in r²SCAN+rVV10, in which the Ni atom has moved 2.9 Å and has 4 Cl as neighbours. With 1 THF, the Ni atom has moved 6.6 Å from its place in the rebuilt surface. With 2 THF, a form with a ligand on a neighbouring atom may lie lower. With 2 THF, the Ni atom has moved 5.6 Å from its place in the rebuilt surface. THF is tetrahydrofuran. HSE06-D3(BJ) and rev-vdW-DF2 are less sure here.", "r²SCAN+rVV10": -1.05, "HSE06-D3(BJ)": -0.94, "rev-vdW-DF2": -0.86, "RPBE": -0.03, "ωB97M-V": -1.14}, {"member": "py", "note": "[Ni with 1 py] + pyridine → [Ni with 2 py]. It starts from a rebuilt surface, 0.07 eV below the prepared one in r²SCAN+rVV10, in which the Ni atom has moved 2.9 Å and has 4 Cl as neighbours. With 2 py, a form with a ligand on a neighbouring atom may lie lower. With 2 py, the Ni atom has moved 5.3 Å from its place in the rebuilt surface. py is pyridine. HSE06-D3(BJ) and rev-vdW-DF2 are less sure here. Its own record lists a doubt.", "r²SCAN+rVV10": -1.12, "HSE06-D3(BJ)": -1.07, "rev-vdW-DF2": -0.99, "RPBE": -0.17, "ωB97M-V": -1.18}], "agreement": {"margin": 0.03, "all methods but RPBE": {"on_each_member's_sign": {"agree": 7, "disagree": 0}, "on_each_pair's_order": {"agree": 14, "disagree": 5, "too_close_to_tell": 2}}, "all methods": {"on_each_member's_sign": {"agree": 5, "disagree": 1, "too_close_to_tell": 1}, "on_each_pair's_order": {"agree": 11, "disagree": 9, "too_close_to_tell": 1}}, "HSE06-D3(BJ) against r²SCAN+rVV10": {"on_each_member's_sign": {"agree": 7, "disagree": 0}, "on_each_pair's_order": {"agree": 17, "disagree": 1, "too_close_to_tell": 3}, "mean_difference": 0.169, "mean_absolute_difference_as_percent_of_the_mean_size": 15.0, "mean_absolute_difference_in_changes_between_members_as_percent_of_their_mean_size": 55.9}, "rev-vdW-DF2 against r²SCAN+rVV10": {"on_each_member's_sign": {"agree": 7, "disagree": 0}, "on_each_pair's_order": {"agree": 16, "disagree": 3, "too_close_to_tell": 2}, "mean_difference": -0.111, "mean_absolute_difference_as_percent_of_the_mean_size": 25.2, "mean_absolute_difference_in_changes_between_members_as_percent_of_their_mean_size": 122.8}, "ωB97M-V against r²SCAN+rVV10": {"on_each_member's_sign": {"agree": 4, "disagree": 0}, "on_each_pair's_order": {"agree": 6, "disagree": 0}, "mean_difference": -0.0575, "mean_absolute_difference_as_percent_of_the_mean_size": 5.4, "mean_absolute_difference_in_changes_between_members_as_percent_of_their_mean_size": 16.6}, "RPBE against r²SCAN+rVV10": {"on_each_member's_sign": {"agree": 5, "disagree": 1, "too_close_to_tell": 1}, "on_each_pair's_order": {"agree": 11, "disagree": 7, "too_close_to_tell": 3}, "mean_difference": 0.837, "mean_absolute_difference_as_percent_of_the_mean_size": 74.5, "mean_absolute_difference_in_changes_between_members_as_percent_of_their_mean_size": 121.9}}}, {"quantity": "the energy for the atom to leave with its ligands, in eV", "methods_and_checks": ["A model of a step in thermal atomic layer etching. Materials and reagents are varied systematically, so this pair needn't be a known or workable etch. Each value is the energy of its equation's right side less the left, so a large positive one is a very unfavourable step. What isn't in square brackets is a gas. Each gas is the one written molecule, though some would condense or form dimers, as those of Al and Ga do strongly. Plane-wave PAW DFT, with no zero-point terms. Learned potentials proposed the structures, r²SCAN+rVV10 converged them, and any other method is a single point on those. RPBE has no dispersion term, so can put a state that dispersion binds, as it does a large adsorbed molecule, far too high. This sort of step hasn't been checked against measurements on surfaces. With two or more ligands on the atom, one search alone can miss a far lower form. "], "members": [{"member": "CO", "note": "[Ni with 2 CO] → [vacancy] + NiCl₂(CO)₂. It starts from a rebuilt surface, 0.07 eV below the prepared one in r²SCAN+rVV10, in which the Ni atom has moved 2.9 Å and has 4 Cl as neighbours. With 2 CO, a form with a ligand on a neighbouring atom may lie lower. With 2 CO, the Ni atom has moved 3.9 Å from its place in the rebuilt surface. RPBE and rev-vdW-DF2 are less sure here.", "r²SCAN+rVV10": 1.43, "HSE06-D3(BJ)": 1.2, "rev-vdW-DF2": 1.2, "RPBE": -0.12}, {"member": "NH₃", "note": "[Ni with 2 NH₃] → [vacancy] + NiCl₂(NH₃)₂. It starts from a rebuilt surface, 0.07 eV below the prepared one in r²SCAN+rVV10, in which the Ni atom has moved 2.9 Å and has 4 Cl as neighbours. With 2 NH₃, a form with a ligand on a neighbouring atom may lie lower. With 2 NH₃, the Ni atom has moved 5.1 Å from its place in the rebuilt surface. In r²SCAN+rVV10 another spin of NiCl₂(NH₃)₂ lies within 0.3 eV, which the other methods didn't calculate and may prefer. The Ni ion's spin changes, on which methods differ much. rev-vdW-DF2 is less sure here.", "r²SCAN+rVV10": 2.06, "HSE06-D3(BJ)": 2.11, "rev-vdW-DF2": 1.13, "RPBE": -0.07, "ωB97M-V": 2.22}, {"member": "NMe₃", "note": "[Ni with 2 NMe₃] → [vacancy] + NiCl₂(NMe₃)₂. It starts from a rebuilt surface, 0.07 eV below the prepared one in r²SCAN+rVV10, in which the Ni atom has moved 2.9 Å and has 4 Cl as neighbours. With 2 NMe₃, a form with a ligand on a neighbouring atom may lie lower. With 2 NMe₃, the Ni atom has moved 6.3 Å from its place in the rebuilt surface. HSE06-D3(BJ) and rev-vdW-DF2 are less sure here.", "r²SCAN+rVV10": 1.64, "HSE06-D3(BJ)": 1.57, "rev-vdW-DF2": 1.45, "RPBE": -0.08, "ωB97M-V": 1.71}, {"member": "PEt₃", "note": "[Ni with 2 PEt₃] → [vacancy] + NiCl₂(PEt₃)₂. It starts from a rebuilt surface, 0.07 eV below the prepared one in r²SCAN+rVV10, in which the Ni atom has moved 2.9 Å and has 4 Cl as neighbours. In r²SCAN+rVV10 another spin of the surface lies within 0.3 eV, which the other methods didn't calculate and may prefer. With 2 PEt₃, the Ni atom has moved 3.5 Å from its place in the rebuilt surface. In r²SCAN+rVV10 another spin of NiCl₂(PEt₃)₂ lies within 0.3 eV, which the other methods didn't calculate and may prefer. rev-vdW-DF2 is less sure here.", "r²SCAN+rVV10": 1.94, "HSE06-D3(BJ)": 1.97, "rev-vdW-DF2": 1.76, "RPBE": -0.73}, {"member": "PMe₃", "note": "[Ni with 2 PMe₃] → [vacancy] + NiCl₂(PMe₃)₂. It starts from a rebuilt surface, 0.07 eV below the prepared one in r²SCAN+rVV10, in which the Ni atom has moved 2.9 Å and has 4 Cl as neighbours. With 2 PMe₃, a form with a ligand on a neighbouring atom may lie lower. In r²SCAN+rVV10 another spin of the surface lies within 0.3 eV, which the other methods didn't calculate and may prefer. With 2 PMe₃, the Ni atom has moved 3.6 Å from its place in the rebuilt surface. In r²SCAN+rVV10 another spin of NiCl₂(PMe₃)₂ lies within 0.3 eV, which the other methods didn't calculate and may prefer. rev-vdW-DF2 is less sure here.", "r²SCAN+rVV10": 1.81, "HSE06-D3(BJ)": 1.8, "rev-vdW-DF2": 1.62, "RPBE": -0.43}, {"member": "THF", "note": "[Ni with 2 THF] → [vacancy] + NiCl₂(THF)₂. It starts from a rebuilt surface, 0.07 eV below the prepared one in r²SCAN+rVV10, in which the Ni atom has moved 2.9 Å and has 4 Cl as neighbours. With 2 THF, a form with a ligand on a neighbouring atom may lie lower. With 2 THF, the Ni atom has moved 5.6 Å from its place in the rebuilt surface. HSE06-D3(BJ) and rev-vdW-DF2 are less sure here.", "r²SCAN+rVV10": 2.19, "HSE06-D3(BJ)": 2.1, "rev-vdW-DF2": 1.96, "ωB97M-V": 2.26}, {"member": "py", "note": "[Ni with 2 py] → [vacancy] + NiCl₂(py)₂. It starts from a rebuilt surface, 0.07 eV below the prepared one in r²SCAN+rVV10, in which the Ni atom has moved 2.9 Å and has 4 Cl as neighbours. With 2 py, a form with a ligand on a neighbouring atom may lie lower. With 2 py, the Ni atom has moved 5.3 Å from its place in the rebuilt surface. In r²SCAN+rVV10 another spin of NiCl₂(py)₂ lies within 0.3 eV, which the other methods didn't calculate and may prefer. rev-vdW-DF2 is less sure here. Its own record lists a doubt.", "r²SCAN+rVV10": 1.98, "HSE06-D3(BJ)": 1.94, "rev-vdW-DF2": 1.74, "RPBE": -0.15, "ωB97M-V": 2.09}]}, {"quantity": "the energy of the whole removal from this site, in eV", "methods_and_checks": ["A model of a step in thermal atomic layer etching. Materials and reagents are varied systematically, so this pair needn't be a known or workable etch. Each value is the energy of its equation's right side less the left, so a large positive one is a very unfavourable step. What isn't in square brackets is a gas. Each gas is the one written molecule, though some would condense or form dimers, as those of Al and Ga do strongly. Plane-wave PAW DFT, with no zero-point terms. Learned potentials proposed the structures, r²SCAN+rVV10 converged them, and any other method is a single point on those. RPBE has no dispersion term, so can put a state that dispersion binds, as it does a large adsorbed molecule, far too high. This sort of step hasn't been checked against measurements on surfaces. With two or more ligands on the atom, one search alone can miss a far lower form. "], "members": [{"member": "CO", "note": "[surface] + 2 CO → [vacancy] + NiCl₂(CO)₂. It starts from a rebuilt surface, 0.07 eV below the prepared one in r²SCAN+rVV10, in which the Ni atom has moved 2.9 Å and has 4 Cl as neighbours. The Ni ion's spin changes, on which methods differ much. RPBE and rev-vdW-DF2 are less sure here.", "r²SCAN+rVV10": -0.49, "HSE06-D3(BJ)": 0.0, "rev-vdW-DF2": -1.27, "RPBE": -1.53, "ωB97M-V": 0.38}, {"member": "NH₃", "note": "[surface] + 2 NH₃ → [vacancy] + NiCl₂(NH₃)₂. It starts from a rebuilt surface, 0.07 eV below the prepared one in r²SCAN+rVV10, in which the Ni atom has moved 2.9 Å and has 4 Cl as neighbours. In r²SCAN+rVV10 another spin of NiCl₂(NH₃)₂ lies within 0.3 eV, which the other methods didn't calculate and may prefer. The Ni ion's spin changes, on which methods differ much. RPBE and rev-vdW-DF2 are less sure here.", "r²SCAN+rVV10": -0.94, "HSE06-D3(BJ)": -0.82, "rev-vdW-DF2": -1.57, "RPBE": -1.71, "ωB97M-V": -0.81}, {"member": "NMe₃", "note": "[surface] + 2 NMe₃ → [vacancy] + NiCl₂(NMe₃)₂. It starts from a rebuilt surface, 0.07 eV below the prepared one in r²SCAN+rVV10, in which the Ni atom has moved 2.9 Å and has 4 Cl as neighbours. RPBE and rev-vdW-DF2 are less sure here.", "r²SCAN+rVV10": -1.17, "HSE06-D3(BJ)": -1.12, "rev-vdW-DF2": -1.11, "RPBE": -1.02, "ωB97M-V": -1.22}, {"member": "PEt₃", "note": "[surface] + 2 PEt₃ → [vacancy] + NiCl₂(PEt₃)₂. It starts from a rebuilt surface, 0.07 eV below the prepared one in r²SCAN+rVV10, in which the Ni atom has moved 2.9 Å and has 4 Cl as neighbours. In r²SCAN+rVV10 another spin of NiCl₂(PEt₃)₂ lies within 0.3 eV, which the other methods didn't calculate and may prefer. The Ni ion's spin changes, on which methods differ much. RPBE and rev-vdW-DF2 are less sure here.", "r²SCAN+rVV10": -2.0, "HSE06-D3(BJ)": -1.77, "rev-vdW-DF2": -2.59, "RPBE": -2.18, "ωB97M-V": -1.61}, {"member": "PMe₃", "note": "[surface] + 2 PMe₃ → [vacancy] + NiCl₂(PMe₃)₂. It starts from a rebuilt surface, 0.07 eV below the prepared one in r²SCAN+rVV10, in which the Ni atom has moved 2.9 Å and has 4 Cl as neighbours. In r²SCAN+rVV10 another spin of NiCl₂(PMe₃)₂ lies within 0.3 eV, which the other methods didn't calculate and may prefer. The Ni ion's spin changes, on which methods differ much. RPBE and rev-vdW-DF2 are less sure here.", "r²SCAN+rVV10": -1.84, "HSE06-D3(BJ)": -1.58, "rev-vdW-DF2": -2.44, "RPBE": -2.29, "ωB97M-V": -1.41}, {"member": "THF", "note": "[surface] + 2 THF → [vacancy] + NiCl₂(THF)₂. It starts from a rebuilt surface, 0.07 eV below the prepared one in r²SCAN+rVV10, in which the Ni atom has moved 2.9 Å and has 4 Cl as neighbours. RPBE and rev-vdW-DF2 are less sure here.", "r²SCAN+rVV10": -0.48, "HSE06-D3(BJ)": -0.43, "rev-vdW-DF2": -0.34, "ωB97M-V": -0.57}, {"member": "py", "note": "[surface] + 2 pyridine → [vacancy] + NiCl₂(py)₂. It starts from a rebuilt surface, 0.07 eV below the prepared one in r²SCAN+rVV10, in which the Ni atom has moved 2.9 Å and has 4 Cl as neighbours. In r²SCAN+rVV10 another spin of NiCl₂(py)₂ lies within 0.3 eV, which the other methods didn't calculate and may prefer. RPBE and rev-vdW-DF2 are less sure here. Its own record lists a doubt.", "r²SCAN+rVV10": -1.18, "HSE06-D3(BJ)": -1.2, "rev-vdW-DF2": -1.17, "RPBE": -1.34, "ωB97M-V": -1.17}]}, {"quantity": "the energy of the whole removal from the bulk crystal, in eV", "methods_and_checks": ["A model of a step in thermal atomic layer etching. Materials and reagents are varied systematically, so this pair needn't be a known or workable etch. Each value is the energy of its equation's right side less the left, so a large positive one is a very unfavourable step. What isn't in square brackets is a gas. Each gas is the one written molecule, though some would condense or form dimers, as those of Al and Ga do strongly. Plane-wave PAW DFT, with no zero-point terms. Learned potentials proposed the structures, r²SCAN+rVV10 converged them, and any other method is a single point on those. RPBE has no dispersion term, so can put a state that dispersion binds, as it does a large adsorbed molecule, far too high. This sort of step hasn't been checked against measurements on surfaces. With two or more ligands on the atom, one search alone can miss a far lower form. "], "members": [{"member": "CO", "note": "[Ni's share of the crystal] + 2 CO → NiCl₂(CO)₂. The Ni ion's spin changes, on which methods differ much.", "r²SCAN+rVV10": 0.58, "HSE06-D3(BJ)": 1.12, "rev-vdW-DF2": -0.27, "RPBE": -0.77, "ωB97M-V": 1.51}, {"member": "NH₃", "note": "[Ni's share of the crystal] + 2 NH₃ → NiCl₂(NH₃)₂. In r²SCAN+rVV10 another spin of NiCl₂(NH₃)₂ lies within 0.3 eV, which the other methods didn't calculate and may prefer. The Ni ion's spin changes, on which methods differ much.", "r²SCAN+rVV10": 0.13, "HSE06-D3(BJ)": 0.3, "rev-vdW-DF2": -0.57, "RPBE": -0.96, "ωB97M-V": 0.32}, {"member": "NMe₃", "note": "[Ni's share of the crystal] + 2 NMe₃ → NiCl₂(NMe₃)₂.", "r²SCAN+rVV10": -0.1, "HSE06-D3(BJ)": 0.0, "rev-vdW-DF2": -0.11, "RPBE": -0.26, "ωB97M-V": -0.09}, {"member": "PEt₃", "note": "[Ni's share of the crystal] + 2 PEt₃ → NiCl₂(PEt₃)₂. In r²SCAN+rVV10 another spin of NiCl₂(PEt₃)₂ lies within 0.3 eV, which the other methods didn't calculate and may prefer. The Ni ion's spin changes, on which methods differ much.", "r²SCAN+rVV10": -0.92, "HSE06-D3(BJ)": -0.65, "rev-vdW-DF2": -1.59, "RPBE": -1.42, "ωB97M-V": -0.49}, {"member": "PMe₃", "note": "[Ni's share of the crystal] + 2 PMe₃ → NiCl₂(PMe₃)₂. In r²SCAN+rVV10 another spin of NiCl₂(PMe₃)₂ lies within 0.3 eV, which the other methods didn't calculate and may prefer. The Ni ion's spin changes, on which methods differ much.", "r²SCAN+rVV10": -0.77, "HSE06-D3(BJ)": -0.46, "rev-vdW-DF2": -1.44, "RPBE": -1.53, "ωB97M-V": -0.29}, {"member": "THF", "note": "[Ni's share of the crystal] + 2 THF → NiCl₂(THF)₂.", "r²SCAN+rVV10": 0.59, "HSE06-D3(BJ)": 0.69, "rev-vdW-DF2": 0.66, "RPBE": 0.37, "ωB97M-V": 0.56}, {"member": "py", "note": "[Ni's share of the crystal] + 2 pyridine → NiCl₂(py)₂. In r²SCAN+rVV10 another spin of NiCl₂(py)₂ lies within 0.3 eV, which the other methods didn't calculate and may prefer. Its own record lists a doubt.", "r²SCAN+rVV10": -0.11, "HSE06-D3(BJ)": -0.08, "rev-vdW-DF2": -0.17, "RPBE": -0.58, "ωB97M-V": -0.04}], "agreement": {"margin": 0.03, "all methods but RPBE": {"on_each_member's_sign": {"agree": 4, "disagree": 2, "too_close_to_tell": 1}, "on_each_pair's_order": {"agree": 15, "disagree": 6}}, "all methods": {"on_each_member's_sign": {"agree": 4, "disagree": 2, "too_close_to_tell": 1}, "on_each_pair's_order": {"agree": 14, "disagree": 7}}, "HSE06-D3(BJ) against r²SCAN+rVV10": {"on_each_member's_sign": {"agree": 6, "disagree": 0, "too_close_to_tell": 1}, "on_each_pair's_order": {"agree": 19, "disagree": 0, "too_close_to_tell": 2}, "mean_difference": 0.217, "mean_absolute_difference_as_percent_of_the_mean_size": 47.5, "mean_absolute_difference_in_changes_between_members_as_percent_of_their_mean_size": 28.4}, "rev-vdW-DF2 against r²SCAN+rVV10": {"on_each_member's_sign": {"agree": 5, "disagree": 2}, "on_each_pair's_order": {"agree": 15, "disagree": 4, "too_close_to_tell": 2}, "mean_difference": -0.413, "mean_absolute_difference_as_percent_of_the_mean_size": 94.7, "mean_absolute_difference_in_changes_between_members_as_percent_of_their_mean_size": 63.6}, "ωB97M-V against r²SCAN+rVV10": {"on_each_member's_sign": {"agree": 7, "disagree": 0}, "on_each_pair's_order": {"agree": 19, "disagree": 0, "too_close_to_tell": 2}, "mean_difference": 0.297, "mean_absolute_difference_as_percent_of_the_mean_size": 66.9, "mean_absolute_difference_in_changes_between_members_as_percent_of_their_mean_size": 56.0}, "RPBE against r²SCAN+rVV10": {"on_each_member's_sign": {"agree": 5, "disagree": 2}, "on_each_pair's_order": {"agree": 14, "disagree": 5, "too_close_to_tell": 2}, "mean_difference": -0.65, "mean_absolute_difference_as_percent_of_the_mean_size": 142.2, "mean_absolute_difference_in_changes_between_members_as_percent_of_their_mean_size": 75.0}}}]}